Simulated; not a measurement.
{"formula": "Y2Pt4In3Sn", "space_group": "P-4m2", "property": "orbital make-up of the electronic states", "method": {"name": "r²SCAN, with Löwdin's projections of the states", "program": "our DFT code", "known_error": "In our tests on 61 crystals, our DFT code and VASP agreed within 0.05 eV on a centre and 1 point on a share nine times in ten, but another choice of orbitals often changes a share by 10 to 60% of itself, and typically moves a centre by 0.1 eV, or by 0.3 for an early metal's d and 0.7 for a metal's p."}, "notes": ["Our DFT code projects the states on free atoms' orbitals, made orthogonal by Löwdin's method, and our own script averages over energy, so counts and shares are approximate.", "A shell's centre is the mean energy of the middle 80% of its filled states, over all its element's atoms, and its marks are the means around their 10% and 90% points. Its count includes its share of the bonds, so a formally empty shell has one too.", "Energies are from the Fermi level, and states are counted down to −12 eV, or −17 for Y 4d, In 5s, In 5p, Sn 5s and Sn 5p. A shell may have gaps between its marks, so its centre is a mean and needn't be a level. Weight in a distant band can pull a mark far out, and the centre too.", "Densities of states are of both spins, and are converged to about 5%, except beside narrow peaks and in dips. Those at the Fermi level are averaged over about 0.1 eV, so beside a steep edge they take in its tail.", "The rest of the states lies in shells that aren't named, such as most elements' outer s, or in no orbital, as between the atoms. Most metals' empty p shells aren't projected on, so their neighbours' counts and shares take in part of that weight.", "The d shell of Y is wide enough to take in part of the neighbours' states, so its weight in the filled states and at the Fermi level can be too high.", "These states are calculated without spin–orbit coupling, which would split In 5p, Pt 5d and Sn 5p."], "caution": "The crystal's structure or ground state is in some doubt; see the notes after the results.", "structure": {"cell": {"a": 4.23, "c": 11.953}, "sites": [["Y", "2g", 0, 0.5, 0.2623], ["Pt", "1a", 0, 0, 0], ["Pt", "1b", 0.5, 0.5, 0], ["Pt", "2g", 0, 0.5, 0.6474], ["In", "1c", 0.5, 0.5, 0.5], ["In", "2g", 0, 0.5, 0.8646], ["Sn", "1d", 0, 0, 0.5]], "relaxed_in": "r²SCAN", "starting_structure": "a guess, made by putting other elements into a known structure and scaling its cell"}, "values": {"filled_shells": {"Y 4d": {"electrons_per_atom": 1.9, "centre_eV": -2.52, "lower_mark_eV": -6.3, "upper_mark_eV": -0.3}, "Pt 5d": {"electrons_per_atom": 9.0, "centre_eV": -3.4, "lower_mark_eV": -4.9, "upper_mark_eV": -1.9}, "In 5s": {"electrons_per_atom": 1.2, "centre_eV": -6.37, "lower_mark_eV": -8.8, "upper_mark_eV": -1.7}, "In 5p": {"electrons_per_atom": 2.3, "centre_eV": -3.37, "lower_mark_eV": -7.0, "upper_mark_eV": -0.6}, "Sn 5s": {"electrons_per_atom": 1.3, "centre_eV": -8.14, "lower_mark_eV": -10.5, "upper_mark_eV": -2.5}, "Sn 5p": {"electrons_per_atom": 2.8, "centre_eV": -3.79, "lower_mark_eV": -7.5, "upper_mark_eV": -0.6}}, "states_at_the_fermi_level_per_eV_per_atom": 0.33, "mean_states_per_eV_per_atom_in_ranges_from_the_fermi_level": {"−1.5 to 0 eV": 0.47, "−0.3 to 0 eV": 0.37, "0 to 0.3 eV": 0.36, "0 to 1.5 eV": 0.43}, "shares_at_the_fermi_level_percent": {"Y 4d": 34, "In 5p": 25, "Pt 5d": 20, "Sn 5p": 9, "In 5s": 3, "Sn 5s": 1, "the rest": 8}, "states_at_the_fermi_level_per_eV_per_atom_of_its_element": {"Y 4d": 0.56, "Pt 5d": 0.16, "In 5s": 0.034, "In 5p": 0.28, "Sn 5s": 0.02, "Sn 5p": 0.28}}, "ground_state": {"method": "r²SCAN", "program": "our DFT code", "energy_above_hull_meV_per_atom": 176, "magnetic_order": "none"}, "notes_on_the_results": {"notes": ["Within 1.5 eV of the Fermi level the density of states, per eV and atom and averaged over about 0.1 eV, is highest (0.55) at +0.50 eV. Within 1.5 eV of the Fermi level it is lowest (0.32) at +1.35 eV.", "The remaining notes are on the crystal's structure and ground state.", "The crystal's relaxation moved far from the starting structure."]}, "run_times": {"this_property": ["Our DFT code, r²SCAN single point with density of states (10 atoms, 243 k-points, 1,536-point k-mesh for the density of states): 39 s on 16 vCPUs (AMD EPYC)."]}}